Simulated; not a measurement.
{"series": "Bi clusters on bare ZrN(100)", "what_changes": "the number of atoms", "about": "These values are gathered from the members' own records, and the series may have further members that aren't given here. A pair of members is compared in the methods that have both. The methods disagree on it if two put it in opposite orders, each by more than any stated margin, and it's otherwise too close to tell if one is within that margin. Signs are counted likewise. A percentage is null where the mean size is within the margin. Agreement between methods doesn't show that they're right.", "quantities": [{"quantity": "binding of the last atom, against a lone adatom, in eV", "methods_and_checks": ["Slab DFT in our DFT code, on the lowest flat and heaped clusters that a search with learned potentials and DFT found. Each semilocal method relaxed those, and any hybrid's or VASP's values are single points. A positive binding is a gain. One that breaks or much stretches a bond of the slab counts as reacted, and is used only where no other was found, or where most clusters react. A cluster is heaped if an atom sits on top of others, or stands over 1.2 Å above one and clearly further from the slab, so an upright one counts. Any other is called flat, and can be tilted, puckered or even three-dimensional. Either may be a saddle. This method missed our own marks against measurements. In r²SCAN+rVV10, dimers' binding on metals had a median error of 47% (0.09 eV; always guessing the measured median gives 34%), too strong in 6 of 14, with the right sign in 10 of 11 changes over 0.1 eV. Lone atoms' binding, nearly all on metals, had a median error of 26% (0.53 eV; always guessing the measured median gives 15%), too strong in 21 of 26, with the right sign in 48 of 62 changes over 0.1 eV. Whether the flat cluster of six is the lower gave the observed wetting in 50 of 59 pairs, and wrongly said 'wets' in 9 and 'does not wet' in 0, while guessing that metals alone are wetted gets 50. No nitride, silica or passivated face was among these. The search can miss a form's lowest cluster, and the slab, its mesh or a sheet's cell can be too small. A search of twice the effort from another seed, on 25 random pairs whose surface mostly stays intact, ended over 0.1 eV lower for 8 of 129 structures and as much higher for 1 (by at most 1.2 eV, or 11% of that one's binding against free atoms). It found 6 forms that the first hadn't, and missed 3. With a denser mesh (and a metal one layer thicker) or a wider sheet, the binding per atom of 12 clusters of four against free atoms moved by at most 0.09 eV (2%). Heaped less flat moved by at most 0.11 eV (10% of its mean size), but for one case whose new search missed the lowest heap, by 2.0 eV."], "members": [{"member": "2 atoms", "r²SCAN+rVV10": -0.31, "RPBE": -0.03, "PBEsol": -0.47}, {"member": "3 atoms", "note": "Its own record lists doubts.", "r²SCAN+rVV10": 0.08, "RPBE": 0.5, "PBEsol": 0.29}, {"member": "4 atoms", "note": "Its own record lists doubts.", "r²SCAN+rVV10": 0.21, "RPBE": 0.42, "PBEsol": 0.17}, {"member": "5 atoms", "note": "Its flat form's atoms differ in height by 0.9 Å, so that form isn't a level layer. Its own record lists doubts.", "r²SCAN+rVV10": -0.2, "RPBE": -0.23, "PBEsol": 0.03}, {"member": "6 atoms", "note": "Its flat form's atoms differ in height by 0.9 Å, so that form isn't a level layer. Its own record lists doubts.", "r²SCAN+rVV10": -0.14, "RPBE": 0.04, "PBEsol": -0.2}], "agreement": {"margin": 0.05, "all methods": {"on_each_member's_sign": {"agree": 2, "disagree": 0, "too_close_to_tell": 3}, "on_each_pair's_order": {"agree": 7, "disagree": 3}}, "RPBE against r²SCAN+rVV10": {"on_each_member's_sign": {"agree": 3, "disagree": 0, "too_close_to_tell": 2}, "on_each_pair's_order": {"agree": 8, "disagree": 2}, "mean_difference": 0.212, "mean_absolute_difference_as_percent_of_the_mean_size": 119.1, "mean_absolute_difference_in_changes_between_members_as_percent_of_their_mean_size": 75.8}, "PBEsol against r²SCAN+rVV10": {"on_each_member's_sign": {"agree": 4, "disagree": 0, "too_close_to_tell": 1}, "on_each_pair's_order": {"agree": 8, "disagree": 2}, "mean_difference": 0.036, "mean_absolute_difference_as_percent_of_the_mean_size": 74.5, "mean_absolute_difference_in_changes_between_members_as_percent_of_their_mean_size": 79.5}}}, {"quantity": "heaped less flat, for the whole cluster (positive if flat is lower), in eV", "methods_and_checks": ["Slab DFT in our DFT code, on the lowest flat and heaped clusters that a search with learned potentials and DFT found. Each semilocal method relaxed those, and any hybrid's or VASP's values are single points. A positive binding is a gain. One that breaks or much stretches a bond of the slab counts as reacted, and is used only where no other was found, or where most clusters react. A cluster is heaped if an atom sits on top of others, or stands over 1.2 Å above one and clearly further from the slab, so an upright one counts. Any other is called flat, and can be tilted, puckered or even three-dimensional. Either may be a saddle. This method missed our own marks against measurements. In r²SCAN+rVV10, dimers' binding on metals had a median error of 47% (0.09 eV; always guessing the measured median gives 34%), too strong in 6 of 14, with the right sign in 10 of 11 changes over 0.1 eV. Lone atoms' binding, nearly all on metals, had a median error of 26% (0.53 eV; always guessing the measured median gives 15%), too strong in 21 of 26, with the right sign in 48 of 62 changes over 0.1 eV. Whether the flat cluster of six is the lower gave the observed wetting in 50 of 59 pairs, and wrongly said 'wets' in 9 and 'does not wet' in 0, while guessing that metals alone are wetted gets 50. No nitride, silica or passivated face was among these. The search can miss a form's lowest cluster, and the slab, its mesh or a sheet's cell can be too small. A search of twice the effort from another seed, on 25 random pairs whose surface mostly stays intact, ended over 0.1 eV lower for 8 of 129 structures and as much higher for 1 (by at most 1.2 eV, or 11% of that one's binding against free atoms). It found 6 forms that the first hadn't, and missed 3. With a denser mesh (and a metal one layer thicker) or a wider sheet, the binding per atom of 12 clusters of four against free atoms moved by at most 0.09 eV (2%). Heaped less flat moved by at most 0.11 eV (10% of its mean size), but for one case whose new search missed the lowest heap, by 2.0 eV."], "members": [{"member": "3 atoms", "note": "Its own record lists doubts.", "r²SCAN+rVV10": 1.24, "RPBE": 1.04, "PBEsol": 1.12}, {"member": "4 atoms", "note": "Its own record lists doubts.", "r²SCAN+rVV10": 0.55, "RPBE": 0.57, "PBEsol": 0.34}, {"member": "5 atoms", "note": "Its flat form's atoms differ in height by 0.9 Å, so that form isn't a level layer. Its own record lists doubts.", "r²SCAN+rVV10": 0.3, "RPBE": 0.23, "PBEsol": -0.12}, {"member": "6 atoms", "note": "Its flat form's atoms differ in height by 0.9 Å, so that form isn't a level layer. Its own record lists doubts.", "r²SCAN+rVV10": 0.2, "RPBE": -0.28, "PBEsol": 0.16}], "agreement": {"margin": 0.05, "all methods": {"on_each_member's_sign": {"agree": 2, "disagree": 2}, "on_each_pair's_order": {"agree": 5, "disagree": 1}}, "RPBE against r²SCAN+rVV10": {"on_each_member's_sign": {"agree": 3, "disagree": 1}, "on_each_pair's_order": {"agree": 6, "disagree": 0}, "mean_difference": -0.183, "mean_absolute_difference_as_percent_of_the_mean_size": 33.6, "mean_absolute_difference_in_changes_between_members_as_percent_of_their_mean_size": 48.4}, "PBEsol against r²SCAN+rVV10": {"on_each_member's_sign": {"agree": 3, "disagree": 1}, "on_each_pair's_order": {"agree": 5, "disagree": 1}, "mean_difference": -0.197, "mean_absolute_difference_as_percent_of_the_mean_size": 34.5, "mean_absolute_difference_in_changes_between_members_as_percent_of_their_mean_size": 36.5}}}]}